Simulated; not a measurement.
{"material": "P-4m2 AlGaAs₂(112) [zincblende (110)] on P2/c GdTaO₄(001)", "family": "junctions of semiconductors and insulators", "design": {"substrate": "GdTaO4", "film": "AlGaAs2", "fit": 1}, "method": "One abrupt interface between two stoichiometric slabs in vacuum, at 0 K, with the film strained to the substrate. Indices are on the axes of each space group's standard setting. Each crystal was relaxed beforehand in r²SCAN+rVV10 in VASP. The learned potential PET-MAD ranked its faces and endings, and with D3 chose the arrangement, and but for magnetic metals and some other magnets set the film's thinning and inner displacements and each slab's far face, which DFT holds as they are. r²SCAN+rVV10 in our DFT code (PAW, 480 eV, dipole correction) relaxed up to 6 Å on each side of the interface, and the same atoms of each slab alone, for up to three pairs of endings. The values are those of the pair with the highest work of separation less the cost of its two cuts, which is the potential's less what the bare slabs gain in DFT. Band edges are those of the unstrained bulk crystals in HSE06, plus any spin–orbit shift from r²SCAN in VASP, lined up by the atoms' potentials in each slab's middle, and followed to the interface along any field there.", "check_against_measurements": {"summary": "The valence offsets were compared with published measurements on 103 pairs, whatever face was measured, and the conduction offsets on 40, many of them derived from measured gaps. They were 0.91 and 0.93 eV off (root mean square). Half of the valence offsets were within 0.38 eV, but 19 missed by over 1 eV, and the worst by 3.9 eV. Sorted afterwards, those with a face that is said to be made neutral by a partly filled plane, or with a warning of a field, did no better than predicting no change, and those with a gap of over 6 eV were about 1.2 eV off. The work and the dipole are unchecked. About a fifth of the library was added after this comparison: most of its magnets, ordered alloys and semimetals, every crystal of over 24 atoms, and those with Pr, Nd or a noble gas.", "properties": {"valence offset": {"bar": "missed, with a mean error in a change of 0.92 eV, against a bar of 0.35 and 1.76 for predicting no change", "least_change_taken_as_resolved": "0.95 eV"}, "conduction offset": {"bar": "missed, with a mean error in a change of 0.70 eV, against a bar of 0.35 and 1.42 for predicting no change", "least_change_taken_as_resolved": "0.95 eV"}}}, "known_limit": "Where our DFT code holds a lanthanide's 4f shell in the core, it uses pslibrary's PAW files with an added f projector. That projector was set by agreement with VASP, so a repeat in VASP isn't wholly independent.", "warnings": ["The 4f electrons of Gd are held in the core, as for a trivalent atom, by pslibrary's PAW files with an added f projector that was set by agreement with VASP.", "AlGaAs₂ is a small ordered cell, which stands for a crystal whose mixed atoms are usually disordered. Its gap and band edges may differ from a random one's by a few tenths of an eV.", "Nothing tests how far the two crystals would react in time, or whether this interface could be grown. Other faces, endings or oxygen contents can give very different values."], "caution": "Some of these results are doubtful; see the notes after them.", "substrate": {"formula": "GdTaO4", "space_group": "P2/c", "lattice_lengths_A": [5.141, 5.462, 5.326], "face": "(001)", "cells_in_the_ending": 1, "outer_planes_before_relaxing": "O, O at 0.5 Å, GdTa at 1.3 Å, O at 2.1 Å (the cut goes through a plane of O₂, and leaves it partly filled, with O)", "on_the_relaxed_bare_face": "each element's outermost atom lies at a depth of 0.0 Å for O, 1.1 Å for Gd and 1.1 Å for Ta", "hse06_gap_eV": 5.6, "r2scan_rvv10_gap_without_spin_orbit_coupling_eV": 4.54, "spin_orbit_coupling_included": true, "bare_ionisation_energy_eV": 8.46, "bare_electron_affinity_eV": 2.85}, "film": {"formula": "AlGaAs2", "space_group": "P-4m2", "lattice_lengths_A": [3.996, 3.996, 5.672], "face": "(112)", "cells_in_the_ending": 1, "outer_planes_before_relaxing": "AlGaAs₂, AlGaAs₂ at 2.0 Å", "on_the_relaxed_bare_face": "each element's outermost atom lies at a depth of 0.0 Å for As, 0.7 Å for Al and 0.7 Å for Ga", "note": "The lattice lengths are the unstrained crystal's, and the bare levels the strained film's.", "hse06_gap_eV": 1.75, "r2scan_rvv10_gap_without_spin_orbit_coupling_eV": 1.46, "spin_orbit_coupling_included": true, "bare_ionisation_energy_eV": 5.33, "bare_electron_affinity_eV": 3.58}, "fit": "2 cells of AlGaAs₂(112) on 3 of GdTaO₄(001), with [1-10] along [010], in 84.2 Å² and 214 atoms; the film is strained by −3.4% and −3.7% in the plane and +2.2% along its normal", "values": {"valence_offset_eV": 3.86, "conduction_offset_eV": 0.0, "work_of_separation_J_per_m2": 0.87, "shortest_distance_across_A": 1.79, "interface_dipole_eV": 0.74, "alignment": "between types I and II, as the two conduction edges are nearly level"}, "standard_errors": {}, "definitions": {"valence_offset_eV": "The film's valence edge less the substrate's.", "conduction_offset_eV": "The film's conduction edge less the substrate's.", "work_of_separation_J_per_m2": "The energy to part the interface into two relaxed slabs, with the film still strained.", "shortest_distance_across_A": "The shortest distance between an atom of the substrate and one of the film.", "interface_dipole_eV": "How far joining raises the film's levels against the substrate's, from where a common vacuum level puts them."}, "search": ["the learned potential PET-MAD, with D3's dispersion, relaxed 32 placings, and has a work of separation of 0.93 J/m² for this one", "GdTaO₄ ends, before relaxing and in one cell of its face, in O, O at 0.5 Å, GdTa at 1.3 Å, O at 2.1 Å (the cut goes through a plane of O₂, and leaves it partly filled, with O)", "AlGaAs₂ ends, before relaxing and in one cell of its face, in AlGaAs₂, AlGaAs₂ at 2.0 Å", "AlGaAs₂'s indices are on its ordered cell's axes, and its (112) is the (110) face of its parent zincblende", "the potential has no spin, and was given Y in place of Gd"], "other_endings": [], "bonding": "shortest distance across 1.79 Å (Al–O, the film's atom first); contacts within 1.17 times their covalent radii and 0.7 Å of both atoms' shortest: Al–O 2.4 per nm² at 1.79–1.83 Å, Ga–O 1.2 per nm² at 2.04 Å, As–Gd 4.7 per nm² at 2.89–3.39 Å", "structure": {"cell_A": [[0.0, 5.462, 0.0], [-15.423, 0.0, 0.0], [0.0, 0.0, 53.76]], "symbols": "O O Gd Ta O O O O Gd Ta O O O O Gd Ta O O O O Gd Ta O O O O Gd Ta O O O O Gd Ta O O O O Gd Ta O O O O Gd Ta O O O O Gd Ta O O O O Gd Ta O O O O Gd Ta O O O O Gd Ta O O O O Gd Ta O O O O Gd Ta O O O O Gd Ta O O O O Gd Ta O O O O Gd Ta O O O O Gd Ta O O O O Gd Ta O O O O Gd Ta O O O O Gd Ta O O As Ga Al As As Ga Al As As Ga Al As As Ga Al As As Ga Al As As Ga Al As As Ga Al As As Ga Al As As Ga Al As As Ga Al As As Ga Al As As Ga Al As As Ga Al As As Ga Al As As Ga Al As As Ga Al As As Ga Al As As Ga Al As As Ga Al As As Ga Al As As Ga Al As As Ga Al As", "substrate_atoms": 126, "positions_from_the_learned_potential_A": [[-10.03, 2.74, 6.65], [-6.91, 5.14, 6.84], [-8.4, 1.29, 7.75], [-5.8, 3.94, 7.7], [-9.62, 5.08, 8.45], [-7.12, 2.97, 8.79], [-9.79, 2.45, 9.26], [-7.19, 0.41, 9.52], [-8.59, 4.16, 10.33], [-6.0, 1.62, 10.34], [-9.99, 0.4, 11.14], [-7.35, 2.41, 11.56], [-10.11, 3.02, 11.76], [-7.5, 5.01, 12.18], [-8.89, 1.28, 12.97], [-6.32, 3.79, 12.97], [-10.28, 5.01, 13.75], [-7.65, 3.07, 14.24], [-5.29, 2.39, 14.33], [-7.81, 0.46, 14.83], [-9.2, 4.18, 15.61], [-6.63, 1.68, 15.61], [-5.45, 0.46, 16.39], [-7.96, 2.39, 16.89], [-5.6, 3.07, 16.98], [-8.12, 5.01, 17.47], [-9.51, 1.28, 18.26], [-6.94, 3.79, 18.26], [-5.76, 5.01, 19.04], [-8.3, 3.04, 19.53], [-5.93, 2.37, 19.61], [-8.45, 0.4, 20.12], [-9.8, 4.1, 20.93], [-7.32, 1.68, 20.89], [-6.22, 0.32, 21.73], [-8.61, 2.3, 22.12], [-6.08, 3.16, 22.14], [-8.77, 4.9, 22.93], [-10.07, 1.14, 23.53], [-6.97, 4.55, 23.29], [-6.47, 0.55, 24.23], [-6.42, 3.37, 24.69], [-4.89, 2.74, 6.65], [-1.77, 5.14, 6.84], [-3.26, 1.29, 7.75], [-0.66, 3.94, 7.7], [-4.47, 5.08, 8.45], [-1.98, 2.97, 8.79], [-4.65, 2.45, 9.26], [-2.05, 0.41, 9.52], [-3.45, 4.16, 10.33], [-0.86, 1.62, 10.34], [-4.85, 0.4, 11.14], [-2.21, 2.41, 11.56], [-4.97, 3.02, 11.76], [-2.36, 5.01, 12.18], [-3.75, 1.28, 12.97], [-1.18, 3.79, 12.97], [-5.14, 5.01, 13.75], [-2.51, 3.07, 14.24], [-0.15, 2.39, 14.33], [-2.67, 0.46, 14.83], [-4.06, 4.18, 15.61], [-1.49, 1.68, 15.61], [-0.31, 0.46, 16.39], [-2.82, 2.39, 16.89], [-0.46, 3.07, 16.98], [-2.98, 5.01, 17.47], [-4.37, 1.28, 18.26], [-1.8, 3.79, 18.26], [-0.62, 5.01, 19.04], [-3.14, 3.06, 19.49], [-0.76, 2.4, 19.69], [-3.28, 0.51, 20.12], [-4.63, 4.26, 20.8], [-2.12, 1.73, 20.91], [-1.03, 0.4, 21.74], [-3.38, 2.72, 22.02], [-0.96, 3.05, 22.35], [-3.67, 5.4, 22.79], [-4.8, 1.8, 23.6], [-2.24, 4.25, 23.32], [-1.02, 5.16, 24.26], [-3.09, 3.23, 24.63], [-15.17, 2.74, 6.65], [-12.05, 5.14, 6.84], [-13.54, 1.29, 7.75], [-10.94, 3.94, 7.7], [-14.76, 5.08, 8.45], [-12.26, 2.97, 8.79], [-14.93, 2.45, 9.26], [-12.33, 0.41, 9.52], [-13.73, 4.16, 10.33], [-11.14, 1.62, 10.34], [-15.13, 0.4, 11.14], [-12.49, 2.41, 11.56], [-15.25, 3.02, 11.76], [-12.64, 5.01, 12.18], [-14.03, 1.28, 12.97], [-11.46, 3.79, 12.97], [-15.42, 5.01, 13.75], [-12.79, 3.07, 14.24], [-10.44, 2.39, 14.33], [-12.95, 0.46, 14.83], [-14.34, 4.18, 15.61], [-11.77, 1.68, 15.61], [-10.59, 0.46, 16.39], [-13.1, 2.39, 16.89], [-10.74, 3.07, 16.98], [-13.26, 5.01, 17.47], [-14.65, 1.28, 18.26], [-12.08, 3.79, 18.26], [-10.9, 5.01, 19.04], [-13.41, 3.04, 19.52], [-11.04, 2.38, 19.73], [-13.57, 0.46, 20.1], [-14.94, 4.22, 20.85], [-12.38, 1.63, 20.94], [-11.24, 0.3, 21.73], [-13.7, 2.59, 22.06], [-11.29, 2.86, 22.44], [-13.8, 5.32, 22.69], [-15.2, 1.41, 23.51], [-12.63, 4.03, 23.38], [-11.33, 4.88, 24.31], [-13.84, 3.32, 24.65], [-12.25, 1.4, 47.11], [-14.16, 2.61, 46.38], [-2.61, 2.61, 46.4], [-0.67, 1.42, 47.1], [-2.59, 4.35, 44.75], [-12.23, 0.33, 44.88], [-0.68, 0.34, 44.9], [-14.18, 4.37, 44.74], [-0.66, 1.6, 42.77], [-2.6, 3.02, 42.72], [-14.17, 3.04, 42.71], [-12.25, 1.6, 42.76], [-14.15, 4.37, 40.69], [-0.67, 0.31, 40.7], [-12.23, 0.32, 40.69], [-2.61, 4.35, 40.7], [-12.23, 1.64, 38.65], [-14.18, 3.04, 38.66], [-2.6, 3.06, 38.65], [-0.69, 1.62, 38.66], [-2.6, 4.37, 36.6], [-12.26, 0.31, 36.61], [-0.68, 0.32, 36.6], [-14.19, 4.35, 36.61], [-0.68, 1.64, 34.55], [-2.62, 3.04, 34.56], [-14.18, 3.06, 34.55], [-12.27, 1.62, 34.56], [-14.18, 4.37, 32.51], [-0.7, 0.31, 32.52], [-12.26, 0.32, 32.51], [-2.64, 4.35, 32.52], [-12.27, 1.68, 30.51], [-14.22, 3.08, 30.43], [-2.6, 3.04, 30.45], [-0.7, 1.61, 30.45], [-2.59, 4.37, 28.42], [-12.26, 0.39, 28.45], [-0.68, 0.38, 28.32], [-14.16, 4.43, 28.4], [-0.6, 1.73, 26.36], [-10.39, 2.74, 26.98], [-14.05, 3.02, 26.43], [-12.24, 1.48, 26.3], [-4.54, 1.4, 47.11], [-6.45, 2.61, 46.38], [-10.32, 2.61, 46.4], [-8.38, 1.42, 47.1], [-10.31, 4.35, 44.75], [-4.52, 0.33, 44.88], [-8.39, 0.34, 44.9], [-6.46, 4.37, 44.74], [-8.37, 1.6, 42.77], [-10.31, 3.02, 42.72], [-6.46, 3.04, 42.71], [-4.54, 1.6, 42.76], [-6.44, 4.37, 40.69], [-8.39, 0.31, 40.7], [-4.52, 0.32, 40.69], [-10.32, 4.35, 40.7], [-4.52, 1.64, 38.65], [-6.47, 3.04, 38.66], [-10.31, 3.06, 38.65], [-8.4, 1.62, 38.66], [-10.31, 4.37, 36.6], [-4.54, 0.31, 36.61], [-8.39, 0.32, 36.6], [-6.48, 4.35, 36.61], [-8.39, 1.64, 34.55], [-10.34, 3.04, 34.56], [-6.47, 3.06, 34.55], [-4.56, 1.62, 34.56], [-6.47, 4.37, 32.51], [-8.41, 0.31, 32.52], [-4.55, 0.32, 32.51], [-10.35, 4.35, 32.52], [-4.55, 1.63, 30.48], [-6.5, 3.04, 30.45], [-10.3, 3.01, 30.54], [-8.4, 1.58, 30.44], [-10.33, 4.44, 28.61], [-4.59, 0.2, 28.51], [-8.37, 0.31, 28.33], [-6.52, 4.26, 28.35], [-8.54, 1.5, 26.2], [-2.72, 2.81, 26.53], [-6.47, 2.76, 26.36], [-4.54, 1.32, 26.44]], "relaxed_positions_A": [[-10.03, 2.74, 6.65], [-6.91, 5.14, 6.84], [-8.4, 1.29, 7.75], [-5.8, 3.94, 7.7], [-9.62, 5.08, 8.45], [-7.12, 2.97, 8.79], [-9.79, 2.45, 9.26], [-7.19, 0.41, 9.52], [-8.59, 4.16, 10.33], [-6.0, 1.62, 10.34], [-9.99, 0.4, 11.14], [-7.35, 2.41, 11.56], [-10.11, 3.02, 11.76], [-7.5, 5.01, 12.18], [-8.89, 1.28, 12.97], [-6.32, 3.79, 12.97], [-10.28, 5.01, 13.75], [-7.65, 3.07, 14.24], [-5.29, 2.39, 14.33], [-7.81, 0.46, 14.83], [-9.2, 4.18, 15.61], [-6.63, 1.68, 15.61], [-5.45, 0.46, 16.39], [-7.96, 2.39, 16.89], [-5.6, 3.07, 16.98], [-8.12, 5.01, 17.47], [-9.51, 1.28, 18.26], [-6.94, 3.79, 18.26], [-5.76, 5.01, 19.04], [-8.29, 3.04, 19.52], [-5.93, 2.38, 19.62], [-8.43, 0.4, 20.13], [-9.81, 4.1, 20.98], [-7.32, 1.68, 20.92], [-6.24, 0.34, 21.78], [-8.63, 2.29, 22.12], [-6.13, 3.17, 22.17], [-8.81, 4.87, 22.99], [-10.12, 1.14, 23.66], [-7.01, 4.54, 23.36], [-6.51, 0.54, 24.27], [-6.44, 3.37, 24.75], [-4.89, 2.74, 6.65], [-1.77, 5.14, 6.84], [-3.26, 1.29, 7.75], [-0.66, 3.94, 7.7], [-4.47, 5.08, 8.45], [-1.98, 2.97, 8.79], [-4.65, 2.45, 9.26], [-2.05, 0.41, 9.52], [-3.45, 4.16, 10.33], [-0.86, 1.62, 10.34], [-4.85, 0.4, 11.14], [-2.21, 2.41, 11.56], [-4.97, 3.02, 11.76], [-2.36, 5.01, 12.18], [-3.75, 1.28, 12.97], [-1.18, 3.79, 12.97], [-5.14, 5.01, 13.75], [-2.51, 3.07, 14.24], [-0.15, 2.39, 14.33], [-2.67, 0.46, 14.83], [-4.06, 4.18, 15.61], [-1.49, 1.68, 15.61], [-0.31, 0.46, 16.39], [-2.82, 2.39, 16.89], [-0.46, 3.07, 16.98], [-2.98, 5.01, 17.47], [-4.37, 1.28, 18.26], [-1.8, 3.79, 18.26], [-0.62, 5.01, 19.04], [-3.14, 3.07, 19.47], [-0.76, 2.41, 19.68], [-3.26, 0.51, 20.1], [-4.64, 4.26, 20.84], [-2.11, 1.73, 20.92], [-1.04, 0.4, 21.76], [-3.39, 2.69, 22.02], [-0.98, 3.03, 22.35], [-3.68, 5.36, 22.8], [-4.82, 1.79, 23.66], [-2.26, 4.22, 23.35], [-1.02, 5.11, 24.28], [-3.09, 3.2, 24.66], [-15.17, 2.74, 6.65], [-12.05, 5.14, 6.84], [-13.54, 1.29, 7.75], [-10.94, 3.94, 7.7], [-14.76, 5.08, 8.45], [-12.26, 2.97, 8.79], [-14.93, 2.45, 9.26], [-12.33, 0.41, 9.52], [-13.73, 4.16, 10.33], [-11.14, 1.62, 10.34], [-15.13, 0.4, 11.14], [-12.49, 2.41, 11.56], [-15.25, 3.02, 11.76], [-12.64, 5.01, 12.18], [-14.03, 1.28, 12.97], [-11.46, 3.79, 12.97], [-15.42, 5.01, 13.75], [-12.79, 3.07, 14.24], [-10.44, 2.39, 14.33], [-12.95, 0.46, 14.83], [-14.34, 4.18, 15.61], [-11.77, 1.68, 15.61], [-10.59, 0.46, 16.39], [-13.1, 2.39, 16.89], [-10.74, 3.07, 16.98], [-13.26, 5.01, 17.47], [-14.65, 1.28, 18.26], [-12.08, 3.79, 18.26], [-10.9, 5.01, 19.04], [-13.4, 3.06, 19.51], [-11.05, 2.38, 19.71], [-13.56, 0.47, 20.11], [-14.94, 4.22, 20.89], [-12.37, 1.64, 20.96], [-11.25, 0.32, 21.75], [-13.71, 2.56, 22.08], [-11.32, 2.86, 22.44], [-13.8, 5.29, 22.72], [-15.21, 1.4, 23.59], [-12.67, 3.97, 23.44], [-11.36, 4.81, 24.35], [-13.91, 3.32, 24.69], [-12.25, 1.39, 47.18], [-14.17, 2.6, 46.45], [-2.62, 2.6, 46.48], [-0.67, 1.41, 47.17], [-2.6, 4.34, 44.83], [-12.24, 0.31, 44.96], [-0.69, 0.32, 44.98], [-14.18, 4.35, 44.82], [-0.67, 1.59, 42.85], [-2.6, 3.01, 42.79], [-14.18, 3.03, 42.78], [-12.26, 1.59, 42.84], [-14.16, 4.36, 40.77], [-0.68, 0.3, 40.78], [-12.24, 0.31, 40.77], [-2.61, 4.34, 40.78], [-12.24, 1.62, 38.72], [-14.18, 3.03, 38.73], [-2.61, 3.04, 38.72], [-0.69, 1.61, 38.73], [-2.61, 4.36, 36.67], [-12.26, 0.3, 36.68], [-0.69, 0.31, 36.67], [-14.19, 4.34, 36.68], [-0.69, 1.62, 34.63], [-2.63, 3.03, 34.64], [-14.19, 3.04, 34.63], [-12.27, 1.61, 34.64], [-14.19, 4.36, 32.58], [-0.71, 0.3, 32.59], [-12.27, 0.31, 32.58], [-2.64, 4.34, 32.59], [-12.28, 1.65, 30.54], [-14.21, 3.07, 30.51], [-2.6, 3.03, 30.52], [-0.69, 1.6, 30.52], [-2.6, 4.36, 28.48], [-12.25, 0.37, 28.48], [-0.68, 0.36, 28.41], [-14.16, 4.41, 28.45], [-0.63, 1.69, 26.41], [-10.38, 2.75, 27.0], [-14.08, 2.99, 26.49], [-12.23, 1.48, 26.29], [-4.54, 1.39, 47.18], [-6.45, 2.6, 46.45], [-10.33, 2.6, 46.48], [-8.38, 1.41, 47.17], [-10.31, 4.34, 44.83], [-4.53, 0.31, 44.96], [-8.4, 0.32, 44.98], [-6.47, 4.35, 44.82], [-8.38, 1.59, 42.85], [-10.32, 3.01, 42.79], [-6.47, 3.03, 42.78], [-4.55, 1.59, 42.84], [-6.45, 4.36, 40.77], [-8.39, 0.3, 40.78], [-4.53, 0.31, 40.77], [-10.32, 4.34, 40.78], [-4.53, 1.62, 38.72], [-6.47, 3.03, 38.73], [-10.32, 3.04, 38.72], [-8.4, 1.61, 38.73], [-10.32, 4.36, 36.67], [-4.55, 0.3, 36.68], [-8.4, 0.31, 36.67], [-6.48, 4.34, 36.68], [-8.4, 1.62, 34.63], [-10.34, 3.03, 34.64], [-6.48, 3.04, 34.63], [-4.56, 1.61, 34.64], [-6.48, 4.36, 32.58], [-8.42, 0.3, 32.59], [-4.56, 0.31, 32.58], [-10.35, 4.34, 32.59], [-4.56, 1.62, 30.55], [-6.51, 3.03, 30.53], [-10.32, 3.0, 30.6], [-8.4, 1.57, 30.52], [-10.33, 4.42, 28.65], [-4.6, 0.19, 28.59], [-8.38, 0.3, 28.42], [-6.52, 4.24, 28.42], [-8.53, 1.47, 26.27], [-2.73, 2.79, 26.62], [-6.48, 2.76, 26.43], [-4.56, 1.3, 26.5]], "largest_force_eV_per_A": 0.049}, "notes_on_the_results": {"warnings": ["GdTaO₄'s bare levels, and so the dipole, are those of its partly filled plane, and may be far from a real surface's. So may the line-up, where the crystals hardly bond.", "The joined cell has rearranged, moving an atom of O in GdTaO₄ by 2.5 Å, and another search could end elsewhere."]}, "run_times": ["structure search with the learned potential PET-MAD and D3 (214 atoms): 650 s on 16 vCPUs (AMD EPYC).", "r²SCAN+rVV10 potentials and edges of a bulk crystal in our DFT code (12 atoms): 5 s on 16 vCPUs (AMD EPYC).", "HSE06 band edges of a bulk crystal in our DFT code (12 atoms): 31 s on 16 vCPUs (AMD EPYC).", "r²SCAN+rVV10 potentials and edges of a bulk crystal in our DFT code (4 atoms): 7 s on 16 vCPUs (Intel Xeon).", "HSE06 band edges of a bulk crystal in our DFT code (4 atoms): 9 s on 16 vCPUs (AMD EPYC).", "r²SCAN+rVV10 relaxation of a slab in our DFT code, 4 runs (126 to 214 atoms): 1,217 to 5,099 s each on 16 vCPUs (AMD EPYC, Intel Xeon).", "r²SCAN+rVV10 single point of a slab in our DFT code, 2 runs (126 to 214 atoms): 235 to 1,262 s each on 16 vCPUs (AMD EPYC).", "r²SCAN+rVV10 relaxation of a slab in our DFT code (88 atoms): 116 s on 16 vCPUs (AMD EPYC).", "r²SCAN+rVV10 single point of a slab in our DFT code (88 atoms): 129 s on 16 vCPUs (Intel Xeon)."]}